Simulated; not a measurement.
{"formula": "Gd4TiO4Te4", "space_group": "C2/m", "property": "magnetic ground state among collinear orders", "method": {"name": "r²SCAN", "program": "dft", "known_error": "On compounds whose moments are Gd's in our tests, it told rightly whether a magnet has a net moment or is an antiferromagnet in 74 of 88, and gave a net moment to 14 of the 68 antiferromagnets. Its competing phases and elements may have used any of our builds. Put on one zero, their energies agreed within 0.13 meV per atom in nine of ten, but about one magnetic run in fifty ended in another state."}, "notes": ["The moments are spins alone, and a site's is that within a sphere whose radius is about 0.4 of its atom's shortest bond.", "A label such as Gd1 counts that element's sites, in the structure's order.", "The values with spin–orbit coupling rest on a further run, with no atom moved and the spins started along c. All the others leave it out.", "r²SCAN can choose the wrong magnetic order in a metal."], "caution": "Some of these results are doubtful; see the notes after them.", "structure": {"cell": {"a": 16.828, "b": 3.891, "c": 9.935, "beta": 118.4}, "sites": [["Gd", "4i", 0.2173, 0, 0.3294], ["Gd", "4i", 0.4652, 0, 0.6668], ["Ti", "2a", 0, 0, 0], ["O", "4i", 0.0555, 0, 0.2212], ["O", "4i", 0.3151, 0, 0.5888], ["Te", "4i", 0.1183, 0, 0.6398], ["Te", "4i", 0.3738, 0, 0.9892]], "relaxed_in": "r²SCAN", "starting_structure": "a guess, made by putting other elements into another crystal's structure, and relaxing or resizing it with learned potentials"}, "values": {"magnetic_order": "antiferromagnetic", "kind_of_order_is_decided_in_this_method": false, "net_moment_μB_per_formula_unit": 0.0, "site_moments_μB": {"Gd1": [6.85, -6.85], "Gd2": [6.85, -6.85], "Ti": -0.05}, "with_spin_orbit": {"sizes_of_spin_moments_μB": {"Gd": 6.82}, "net_spin_moment_μB_per_formula_unit": 0.11}, "without_it_on_the_same_k_points": {"sizes_of_spin_moments_μB": {"Gd": 6.85}, "net_spin_moment_μB_per_formula_unit": 0.12}, "list_of_orders": [{"order": "the ground state's order (spins opposed in half of the Gd1–Gd1 pairs at 3.60 Å, half of the Gd1–Gd2 pairs at 3.65 Å, all of the Gd2–Gd2 pairs at 6.15 Å, half of the Gd1–Gd2 pairs at 6.21 Å and all of the bridged Gd1–Gd2 pairs at 6.60 Å)", "energy_meV_per_magnetic_atom": -4.7}, {"order": "spins opposed in half of the Gd1–Gd1 pairs at 3.60 Å, half of the Gd1–Gd2 pairs at 3.65 Å, none of the Gd2–Gd2 pairs at 6.15 Å, half of the Gd1–Gd2 pairs at 6.21 Å and all of the bridged Gd1–Gd2 pairs at 6.60 Å", "energy_meV_per_magnetic_atom": -4.6}, {"order": "spins opposed in all of the Gd1–Gd1 pairs at 3.60 Å, all of the Gd1–Gd2 pairs at 3.65 Å, none of the Gd2–Gd2 pairs at 6.15 Å, all of the Gd1–Gd2 pairs at 6.21 Å and none of the bridged Gd1–Gd2 pairs at 6.60 Å", "energy_meV_per_magnetic_atom": -4.2}, {"order": "spins opposed in all of the Gd1–Gd1 pairs at 3.60 Å, all of the Gd1–Gd2 pairs at 3.65 Å, none of the Gd2–Gd2 pairs at 6.15 Å, all of the Gd1–Gd2 pairs at 6.21 Å and all of the bridged Gd1–Gd2 pairs at 6.60 Å", "energy_meV_per_magnetic_atom": -3.7}, {"order": "parallel spins", "energy_meV_per_magnetic_atom": 0}]}, "ground_state": {"method": "r²SCAN", "program": "dft", "energy_above_hull_meV_per_atom": 0}, "notes_on_the_results": {"notes": ["By their coarse meshes of k-points, the list's energies can be several meV off.", "The magnetic order is undecided, since the lowest states are too close to rank with confidence. One of them has a net moment of 14.0 μB per formula unit, and the values are for another. Spins are opposed in half of the Gd1–Gd1 pairs at 3.60 Å and in half of the Gd1–Gd2 pairs at 3.65 Å. The pairs that Te bridges at over 140° are Gd–Te–Gd at 6.21 Å (141°), half opposed; and Gd–Te–Gd at 6.60 Å (171°), all opposed.", "This is the lowest state found from 26 collinear starts. The list's distances and energies, per Gd, are from rougher runs with fewer k-points, on the structure relaxed from parallel spins. With the full k-points, and relaxed only where that promised a gain, this state lies 4.7 meV per Gd below parallel spins. Relaxing this order promised next to no gain, so its structure is the one to which the parallel start relaxed. The list leaves out further states, from −3.6 up.", "The ground state's bands, in r²SCAN, touch or overlap only slightly, and that functional can close a real gap."]}}